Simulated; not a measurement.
{"formula": "HfNi", "space_group": "Cmcm", "property": "plasma frequency and Fermi velocity", "method": {"name": "r²SCAN", "program": "The DFT code and BoltzTraP2 26.3.1", "known_error": "In our tests on 28 metals, its plasma frequencies missed the measured ones by 13% in the median and were mostly too high, most of all in the magnets Fe and FeSn, at 1.7 and 2.6 times the measured."}, "notes": ["BoltzTraP2 interpolated the bands from 2328 irreducible k-points. The sums over the Fermi surface are at 300 K, without spin–orbit coupling. The plasma frequency is Drude's, unscreened. All electrons are taken to have one mean free path λ, which isn't calculated. Correlations that make electrons heavier are left out."], "values": {"plasma_frequency_eV": 3.89, "rms_fermi_velocity_1e5_m_per_s": 4.13, "resistivity_times_mean_free_path_1e-16_ohm_m2": 14.3, "lowest_plasma_frequency_eV": 3.59, "highest_plasma_frequency_eV": 4.32, "resistivity_times_mean_free_path_along_best_axis_1e-16_ohm_m2": 11.7, "resistivity_times_mean_free_path_along_worst_axis_1e-16_ohm_m2": 17.6}, "structure": {"cell": {"a": 3.214, "b": 9.832, "c": 4.045}, "sites": [["Hf", "4c", 0, 0.1395, 0.25], ["Ni", "4c", 0, 0.4163, 0.25]], "relaxed_in": "r²SCAN", "starting_structure": "a guess, made by putting other elements into another crystal's structure, and relaxing or resizing it with learned potentials"}, "ground_state": {"method": "r²SCAN", "program": "dft", "energy_above_hull_meV_per_atom": 0, "magnetic_order": "none"}, "notes_on_the_results": {"notes": ["The plasma frequency is 4.32 eV along a, 3.74 along b and 3.59 along c, with a root mean square of 3.89. On their own k-mesh, these sums have 0.54 states per eV and atom at the Fermi level.", "The resistivity times λ is 11.7 × 10⁻¹⁶ Ω m² along a, 14.9 along b and 17.6 along c, with a harmonic mean of 14.3.", "The remaining notes are on the crystal's structure and ground state.", "The crystal's relaxation began in space group P2_1/m with 4 atoms in the primitive cell, and ended within 0.03 Å of the higher symmetry of space group Cmcm."]}, "run_times": {"this_property": ["r²SCAN single point with band energies, 3 runs (4 atoms, 672 k-points, bands at 320 k-points): 18 to 20 s each on 4 vCPUs (AMD EPYC), summing to 58 s.", "r²SCAN single point with band energies, 3 runs (4 atoms, 672 k-points): from 9 s (bands at 1,164 k-points) to 11 s (bands at 852 k-points) on 16 vCPUs (AMD EPYC), summing to 30 s.", "BoltzTraP2, band interpolation and Boltzmann transport, 3 runs (4 atoms, 4 bands): from 6 s (320 irreducible k-points) to 36 s (2,328 irreducible k-points) on 4 vCPUs (AMD EPYC), summing to 49 s.", "Together these used 15 vCPU-minutes."]}}